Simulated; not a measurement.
{"series": "Reactions of Hf(N(CH3)2)4, by its Hf–N(CH3)2, at models of a dielectric's sites", "what_changes": "the site", "about": "These values are gathered from the members' own records, and the series may have further members that aren't given here. A pair of members is compared in the methods that have both. The methods disagree on it if two put it in opposite orders, each by more than any stated margin, and it's otherwise too close to tell if one is within that margin. Signs are counted likewise. A percentage is null where the mean size is within the margin. Agreement between methods doesn't show that they're right.", "quantities": [{"quantity": "the reaction's enthalpy at 298 K, in kJ/mol", "methods_and_checks": ["Single points in def2-TZVPD in PySCF, on ωB97X-D3(BJ) structures (or in a few cases ωB97X-V's) that the learned potential OrbMol-v2 proposed, with harmonic thermal terms. Each is one reaction of free molecules in the gas, which was listed by rule, and the pair may react faster in another way. Against measurements on small molecules, ωB97M-V missed three of our five marks. Its reaction enthalpies are off by 7 kJ/mol on average (8%) in 27 cases with no transition metal, which passed, and by 20 (24%) in 14 with one, which missed. Its 16 rates of abstraction are off threefold on average, which passed. Its 12 other rates are off twentyfold, and their changes between like cases by 106%, which missed. The worst are its only two of transition metals: Ti(NMe2)4 with NH3 is ten million times too slow, for no known reason, and Fe(CO)4 with H2, which changes spin, 20,000 times too fast. Its 20 activation energies are off by 7 kJ/mol (42%), which missed. In that order CCSD(T), which lacks that Ti case, is off by 6%, 16%, elevenfold, eightfold and 21%. Four more cases have no calculated rate. Nearly all the rates are of silanes and germanes, and none is of Mo, W, Ru, Rh or Ir, nor of an exchange between centres, a silylation, an addition to an oxo or a transfer of O. The second reactant is a small molecule that stands for one site of a surface, and its other groups only cap the bonds that would go on into the solid. It's free in the gas, so it lacks the solid's stiffness, crowding and neighbouring sites, and a cap that bends round and binds can set a value or a trend. Each molecule is taken as a monomer, though some dimerise, as many of Al's do. No site's model was checked against a measurement on a surface. So a small difference between two sites may be chance."], "members": [{"member": "a carbosilane ring of two Si (a low-k SiOCH, as cyclo[CH2SiH2CH2SiH2]), at its Si–C: Hf(N(CH3)2)4 + cyclo[CH2SiH2CH2SiH2] → Hf(CH2SiH2CH2SiH2N(CH3)2)(N(CH3)2)3", "note": "In the product the new group has bent back and binds the metal again (Hf–N 2.58 Å, order 0.20), which lowers its enthalpy and entropy. A surface may not allow that, unless it's by a neighbouring group of the site itself.", "ωB97M-V": -87.8, "PW6B95-D3(BJ)": -80.3, "PBE0-D3(BJ)": -76.0, "r²SCAN-D4": -75.1}, {"member": "a hydride on nitride (silicon nitride, as SiH(NH2)3), at its Si–H: Hf(N(CH3)2)4 + SiH(NH2)3 → HfH(N(CH3)2)3 + Si(NH2)3(N(CH3)2)", "ωB97M-V": 19.9, "PW6B95-D3(BJ)": 24.4, "PBE0-D3(BJ)": 25.3, "r²SCAN-D4": 25.3}, {"member": "a phenolic hydroxyl (an oxidised carbon mask, or a resist, as C6H5OH), at its H–OC6H5: Hf(N(CH3)2)4 + C6H5OH → Hf(OC6H5)(N(CH3)2)3 + HN(CH3)2", "ωB97M-V": -79.8, "PW6B95-D3(BJ)": -80.8, "PBE0-D3(BJ)": -77.1, "r²SCAN-D4": -80.6}, {"member": "a silanol on nitride (silicon nitride, as Si(OH)(NH2)3), at its H–OSi(NH2)3: Hf(N(CH3)2)4 + Si(OH)(NH2)3 → Hf(OSi(NH2)3)(N(CH3)2)3 + HN(CH3)2", "note": "In the product the new group has bent back and binds the metal again (Hf–N 2.51 Å, order 0.29), which lowers its enthalpy and entropy. A surface may not allow that, unless it's by a neighbouring group of the site itself.", "ωB97M-V": -99.1, "PW6B95-D3(BJ)": -97.8, "PBE0-D3(BJ)": -90.9, "r²SCAN-D4": -92.8}, {"member": "a silazane ring of two Si (silicon nitride, as cyclo[NHSiH2NHSiH2]), at its H–cyclo[NSiH2NHSiH2]: Hf(N(CH3)2)4 + cyclo[NHSiH2NHSiH2] → Hf(cyclo[NSiH2NHSiH2])(N(CH3)2)3 + HN(CH3)2", "note": "Its own record has doubts.", "ωB97M-V": -33.2, "PW6B95-D3(BJ)": -36.3, "PBE0-D3(BJ)": -34.3, "r²SCAN-D4": -32.8}, {"member": "a silazane ring of two Si (silicon nitride, as cyclo[NHSiH2NHSiH2]), at its Si–N: Hf(N(CH3)2)4 + cyclo[NHSiH2NHSiH2] → Hf(NHSiH2NHSiH2N(CH3)2)(N(CH3)2)3", "note": "In the product the new group has bent back and binds the metal again (Hf–N 2.54 Å, order 0.23), which lowers its enthalpy and entropy. A surface may not allow that, unless it's by a neighbouring group of the site itself. Its own record has other doubts.", "ωB97M-V": -141.1, "PW6B95-D3(BJ)": -130.4, "PBE0-D3(BJ)": -130.8, "r²SCAN-D4": -132.1}, {"member": "an amino group (silicon nitride, as Si(NH2)4), at its H–NHSi(NH2)3: Hf(N(CH3)2)4 + Si(NH2)4 → Hf(NHSi(NH2)3)(N(CH3)2)3 + HN(CH3)2", "note": "In the product the new group has bent back and binds the metal again (Hf–N 2.48 Å, order 0.31), which lowers its enthalpy and entropy. A surface may not allow that, unless it's by a neighbouring group of the site itself. Its own record has other doubts.", "ωB97M-V": -45.6, "PW6B95-D3(BJ)": -45.9, "PBE0-D3(BJ)": -42.9, "r²SCAN-D4": -40.0}, {"member": "an amino group (silicon nitride, as Si(NH2)4), at its Si–NH2: Hf(N(CH3)2)4 + Si(NH2)4 → Hf(N(CH3)2)3(NH2) + Si(NH2)3(N(CH3)2)", "ωB97M-V": 5.4, "PW6B95-D3(BJ)": 7.8, "PBE0-D3(BJ)": 7.9, "r²SCAN-D4": 7.8}, {"member": "an imide bridge (silicon nitride, as SiH3NHSiH3), at its H–N(SiH3)2: Hf(N(CH3)2)4 + SiH3NHSiH3 → Hf(N(SiH3)2)(N(CH3)2)3 + HN(CH3)2", "note": "Its own record has doubts.", "ωB97M-V": -32.5, "PW6B95-D3(BJ)": -37.0, "PBE0-D3(BJ)": -33.5, "r²SCAN-D4": -31.6}], "agreement": {"margin": 4.0, "all methods": {"on_each_member's_sign": {"agree": 9, "disagree": 0}, "on_each_pair's_order": {"agree": 34, "disagree": 1, "too_close_to_tell": 1}}, "PW6B95-D3(BJ) against ωB97M-V": {"on_each_member's_sign": {"agree": 9, "disagree": 0}, "on_each_pair's_order": {"agree": 34, "disagree": 0, "too_close_to_tell": 2}, "mean_difference": 1.94, "mean_absolute_difference_as_percent_of_the_mean_size": 6.5, "mean_absolute_difference_in_changes_between_members_as_percent_of_their_mean_size": 9.5}, "PBE0-D3(BJ) against ωB97M-V": {"on_each_member's_sign": {"agree": 9, "disagree": 0}, "on_each_pair's_order": {"agree": 34, "disagree": 0, "too_close_to_tell": 2}, "mean_difference": 4.61, "mean_absolute_difference_as_percent_of_the_mean_size": 8.4, "mean_absolute_difference_in_changes_between_members_as_percent_of_their_mean_size": 8.9}, "r²SCAN-D4 against ωB97M-V": {"on_each_member's_sign": {"agree": 9, "disagree": 0}, "on_each_pair's_order": {"agree": 34, "disagree": 1, "too_close_to_tell": 1}, "mean_difference": 4.66, "mean_absolute_difference_as_percent_of_the_mean_size": 8.0, "mean_absolute_difference_in_changes_between_members_as_percent_of_their_mean_size": 8.4}}}, {"quantity": "the enthalpy of the fastest path's highest saddle over the free reactants at 298 K, in kJ/mol", "methods_and_checks": ["Single points in def2-TZVPD in PySCF, on ωB97X-D3(BJ) structures (or in a few cases ωB97X-V's) that the learned potential OrbMol-v2 proposed, with harmonic thermal terms. Each is one reaction of free molecules in the gas, which was listed by rule, and the pair may react faster in another way. Against measurements on small molecules, ωB97M-V missed three of our five marks. Its reaction enthalpies are off by 7 kJ/mol on average (8%) in 27 cases with no transition metal, which passed, and by 20 (24%) in 14 with one, which missed. Its 16 rates of abstraction are off threefold on average, which passed. Its 12 other rates are off twentyfold, and their changes between like cases by 106%, which missed. The worst are its only two of transition metals: Ti(NMe2)4 with NH3 is ten million times too slow, for no known reason, and Fe(CO)4 with H2, which changes spin, 20,000 times too fast. Its 20 activation energies are off by 7 kJ/mol (42%), which missed. In that order CCSD(T), which lacks that Ti case, is off by 6%, 16%, elevenfold, eightfold and 21%. Four more cases have no calculated rate. Nearly all the rates are of silanes and germanes, and none is of Mo, W, Ru, Rh or Ir, nor of an exchange between centres, a silylation, an addition to an oxo or a transfer of O. The second reactant is a small molecule that stands for one site of a surface, and its other groups only cap the bonds that would go on into the solid. It's free in the gas, so it lacks the solid's stiffness, crowding and neighbouring sites, and a cap that bends round and binds can set a value or a trend. Each molecule is taken as a monomer, though some dimerise, as many of Al's do. No site's model was checked against a measurement on a surface. So a small difference between two sites may be chance."], "members": [{"member": "a carbosilane ring of two Si (a low-k SiOCH, as cyclo[CH2SiH2CH2SiH2]), at its Si–C: Hf(N(CH3)2)4 + cyclo[CH2SiH2CH2SiH2] → Hf(CH2SiH2CH2SiH2N(CH3)2)(N(CH3)2)3", "note": "The highest saddle is also held by another of the model's groups (Hf–H 2.32 Å, order 0.20). Unless that is a neighbouring group of the site itself, a surface may not offer it, so the saddle may lie too low.", "ωB97M-V": 18.4, "PW6B95-D3(BJ)": 11.2, "PBE0-D3(BJ)": 22.8, "r²SCAN-D4": 28.5}, {"member": "a hydride on nitride (silicon nitride, as SiH(NH2)3), at its Si–H: Hf(N(CH3)2)4 + SiH(NH2)3 → HfH(N(CH3)2)3 + Si(NH2)3(N(CH3)2)", "note": "Its path has no saddle, so no barrier was found beyond the reaction's own enthalpy."}, {"member": "a phenolic hydroxyl (an oxidised carbon mask, or a resist, as C6H5OH), at its H–OC6H5: Hf(N(CH3)2)4 + C6H5OH → Hf(OC6H5)(N(CH3)2)3 + HN(CH3)2", "note": "Its path has no saddle, so no barrier was found beyond the reaction's own enthalpy."}, {"member": "a silanol on nitride (silicon nitride, as Si(OH)(NH2)3), at its H–OSi(NH2)3: Hf(N(CH3)2)4 + Si(OH)(NH2)3 → Hf(OSi(NH2)3)(N(CH3)2)3 + HN(CH3)2", "note": "Its path has no saddle, so no barrier was found beyond the reaction's own enthalpy."}, {"member": "a silazane ring of two Si (silicon nitride, as cyclo[NHSiH2NHSiH2]), at its H–cyclo[NSiH2NHSiH2]: Hf(N(CH3)2)4 + cyclo[NHSiH2NHSiH2] → Hf(cyclo[NSiH2NHSiH2])(N(CH3)2)3 + HN(CH3)2", "note": "Its own record has doubts.", "ωB97M-V": -10.2, "PW6B95-D3(BJ)": -7.4, "PBE0-D3(BJ)": -16.7, "r²SCAN-D4": -14.8}, {"member": "a silazane ring of two Si (silicon nitride, as cyclo[NHSiH2NHSiH2]), at its Si–N: Hf(N(CH3)2)4 + cyclo[NHSiH2NHSiH2] → Hf(NHSiH2NHSiH2N(CH3)2)(N(CH3)2)3", "note": "Its own record has doubts.", "ωB97M-V": -78.6, "PW6B95-D3(BJ)": -79.9, "PBE0-D3(BJ)": -76.4, "r²SCAN-D4": -71.8}, {"member": "an amino group (silicon nitride, as Si(NH2)4), at its H–NHSi(NH2)3: Hf(N(CH3)2)4 + Si(NH2)4 → Hf(NHSi(NH2)3)(N(CH3)2)3 + HN(CH3)2", "note": "The highest saddle is also held by another of the model's groups (Hf–N 2.43 Å, order 0.39). Unless that is a neighbouring group of the site itself, a surface may not offer it, so the saddle may lie too low. Its own record has other doubts.", "ωB97M-V": -36.1, "PW6B95-D3(BJ)": -31.6, "PBE0-D3(BJ)": -33.0, "r²SCAN-D4": -33.2}, {"member": "an imide bridge (silicon nitride, as SiH3NHSiH3), at its H–N(SiH3)2: Hf(N(CH3)2)4 + SiH3NHSiH3 → Hf(N(SiH3)2)(N(CH3)2)3 + HN(CH3)2", "note": "Its own record has doubts.", "ωB97M-V": -13.5, "PW6B95-D3(BJ)": -13.7, "PBE0-D3(BJ)": -19.4, "r²SCAN-D4": -17.6}], "agreement": {"margin": 4.0, "all methods": {"on_each_member's_sign": {"agree": 5, "disagree": 0}, "on_each_pair's_order": {"agree": 9, "disagree": 0, "too_close_to_tell": 1}}, "PW6B95-D3(BJ) against ωB97M-V": {"on_each_member's_sign": {"agree": 5, "disagree": 0}, "on_each_pair's_order": {"agree": 9, "disagree": 0, "too_close_to_tell": 1}, "mean_difference": -0.28, "mean_absolute_difference_as_percent_of_the_mean_size": 10.2, "mean_absolute_difference_in_changes_between_members_as_percent_of_their_mean_size": 12.5}, "PBE0-D3(BJ) against ωB97M-V": {"on_each_member's_sign": {"agree": 5, "disagree": 0}, "on_each_pair's_order": {"agree": 9, "disagree": 0, "too_close_to_tell": 1}, "mean_difference": -0.54, "mean_absolute_difference_as_percent_of_the_mean_size": 14.1, "mean_absolute_difference_in_changes_between_members_as_percent_of_their_mean_size": 14.0}, "r²SCAN-D4 against ωB97M-V": {"on_each_member's_sign": {"agree": 5, "disagree": 0}, "on_each_pair's_order": {"agree": 9, "disagree": 0, "too_close_to_tell": 1}, "mean_difference": 2.22, "mean_absolute_difference_as_percent_of_the_mean_size": 18.2, "mean_absolute_difference_in_changes_between_members_as_percent_of_their_mean_size": 18.3}}}]}